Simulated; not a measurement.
{"material": "WRh3", "structure_type": "space group P6_3/mmc", "space_group": "P6_3/mmc (194)", "method": "Plane-wave PAW DFT, on a perfect, fully ordered crystal. r²SCAN, PBEsol and RPBE each relaxed it at 0 K within its space group, and searched its primitive cell for a lower electronic or magnetic state. Each keeps its own lattice. The main method is r²SCAN, whose lattice and moments any further method takes, with no such search. Spin–orbit coupling is left out unless it's named. The values are thermal means at 295 K over the interpolated bands' Fermi surface, of both spins. ρλ is the resistivity times the mean free path if every state has the same path, and at equal specularity and reflection a lower one usually means that walls and grain boundaries cost less. Its mean is that of the mean conductivity. The ballistic conductance is per area of the named plane. Sheets are counted in the double-zone scheme where the space group sticks bands together. A separate HSE06 run did search for a lower state, and the doubts give its result. These values have no lab check of their own.", "conventional_cell_by_method": {"r²SCAN": {"a_A": 5.4669, "c_A": 4.3412}, "PBEsol": {"a_A": 5.4398, "c_A": 4.3276}, "RPBE": {"a_A": 5.5346, "c_A": 4.3942}}, "primitive_cell_in_r²SCAN": {"vectors_A": [[5.4669, 0.0, 0.0], [-2.7334, 4.7345, 0.0], [0.0, 0.0, 4.3412]], "fractional_sites": [["W", 0.3333, 0.6667, 0.25], ["W", 0.6667, 0.3333, 0.75], ["Rh", 0.8331, 0.6662, 0.25], ["Rh", 0.3338, 0.1669, 0.25], ["Rh", 0.8331, 0.1669, 0.25], ["Rh", 0.1669, 0.3338, 0.75], ["Rh", 0.6662, 0.8331, 0.75], ["Rh", 0.1669, 0.8331, 0.75]]}, "doubts": ["Some of these results are doubtful; see the notes after them."], "by_method": {"r²SCAN": {"rho_lambda_1e-16_ohm_m2": {"along a": 11.6, "along c": 8.23, "mean": 10.2}, "ballistic_conductance_1e15_S_m2": {"(0001)": 0.782, "(10-10)": 0.638, "(11-20)": 0.631, "(10-11)": 0.79, "mean over all planes": 0.735}, "area_of_both_spins_per_A2": 30.0, "mean_speed_1e5_m_s": 4.27, "states_per_eV_and_atom": 0.768}, "PBEsol": {"rho_lambda_1e-16_ohm_m2": {"along a": 11.2, "along c": 8.1, "mean": 9.94}, "ballistic_conductance_1e15_S_m2": {"(0001)": 0.796, "(10-10)": 0.657, "(11-20)": 0.653, "(10-11)": 0.811, "mean over all planes": 0.755}, "area_of_both_spins_per_A2": 30.8, "mean_speed_1e5_m_s": 4.21, "states_per_eV_and_atom": 0.772}, "RPBE": {"rho_lambda_1e-16_ohm_m2": {"along a": 11.8, "along c": 8.53, "mean": 10.4}, "ballistic_conductance_1e15_S_m2": {"(0001)": 0.757, "(10-10)": 0.626, "(11-20)": 0.619, "(10-11)": 0.77, "mean over all planes": 0.718}, "area_of_both_spins_per_A2": 29.3, "mean_speed_1e5_m_s": 3.95, "states_per_eV_and_atom": 0.848}, "r²SCAN with spin–orbit coupling": {"rho_lambda_1e-16_ohm_m2": {"along a": 11.8, "along c": 8.56, "mean": 10.5}, "ballistic_conductance_1e15_S_m2": {"(0001)": 0.758, "(10-10)": 0.63, "(11-20)": 0.622, "(10-11)": 0.769, "mean over all planes": 0.718}, "area_of_both_spins_per_A2": 29.3, "mean_speed_1e5_m_s": 4.12, "states_per_eV_and_atom": 0.769}, "LAK": {"rho_lambda_1e-16_ohm_m2": {"along a": 12.2, "along c": 8.3, "mean": 10.5}, "ballistic_conductance_1e15_S_m2": {"(0001)": 0.772, "(10-10)": 0.609, "(11-20)": 0.598, "(10-11)": 0.768, "mean over all planes": 0.711}, "area_of_both_spins_per_A2": 29.0, "mean_speed_1e5_m_s": 4.27, "states_per_eV_and_atom": 0.755}, "TASK": {"rho_lambda_1e-16_ohm_m2": {"along a": 11.6, "along c": 8.17, "mean": 10.2}, "ballistic_conductance_1e15_S_m2": {"(0001)": 0.789, "(10-10)": 0.639, "(11-20)": 0.63, "(10-11)": 0.792, "mean over all planes": 0.737}, "area_of_both_spins_per_A2": 30.0, "mean_speed_1e5_m_s": 4.53, "states_per_eV_and_atom": 0.742}, "HSE06": {"rho_lambda_1e-16_ohm_m2": {"along a": 12.9, "along c": 8.45, "mean": 11.0}, "ballistic_conductance_1e15_S_m2": {"(0001)": 0.757, "(10-10)": 0.58, "(11-20)": 0.571, "(10-11)": 0.742, "mean over all planes": 0.684}, "area_of_both_spins_per_A2": 27.9, "mean_speed_1e5_m_s": 5.05, "states_per_eV_and_atom": 0.595}}, "mean_rho_lambda": {"range_across_methods_as_percent_of_their_mean": 9.8, "over_copper's_in_the_same_functional": {"r²SCAN": 1.55, "PBEsol": 1.52, "RPBE": 1.51, "r²SCAN with spin–orbit coupling": 1.59, "LAK": 1.6, "TASK": 1.55, "HSE06": 1.66}}, "sheets_in_r²SCAN_at_0_K_with_at_least_1_percent_of_the_area": [{"copies": 1, "form": "open", "percent_of_the_area": 71.0, "mean_speed_1e5_m_s": 3.6}, {"copies": 2, "form": "closed, around holes", "percent_of_the_area": 14.0, "mean_speed_1e5_m_s": 6.88}, {"copies": 1, "form": "closed, around holes", "percent_of_the_area": 6.9, "mean_speed_1e5_m_s": 3.3}, {"copies": 1, "form": "closed, around holes", "percent_of_the_area": 2.4, "mean_speed_1e5_m_s": 8.82}, {"copies": 2, "form": "closed, around holes", "percent_of_the_area": 2.3, "mean_speed_1e5_m_s": 6.44}, {"copies": 6, "form": "closed, around electrons", "percent_of_the_area": 3.4, "mean_speed_1e5_m_s": 2.92}], "percent_of_the_projected_states_within_0.1_eV_of_the_Fermi_level_in_r²SCAN": {"W s": 1, "W p": 1, "W d": 13, "Rh s": 2, "Rh p": 2, "Rh d": 82}, "notes_on_the_results": {"doubts": ["In HSE06 the program warned of a possible lower state, with a gap or unpaired spins, though true metals can get that warning too. A search of the primitive cell found one 4.4 meV an atom lower, with opposed moments of up to 0.36 µB. All other HSE06 values here are of the higher state. In HSE06 the lower one's mean ρλ is 17.6e-16 Ω m², or 1.61 times the higher one's. Hybrids tend to overstate metals' magnetism, and no finer mesh was tried, so the real crystal may have no such state."]}, "run_times": ["r²SCAN relaxation of the crystal, with a search for lower electronic states, in the DFT code (8 atoms): 128 s on 32 vCPUs (Intel Xeon).", "PBEsol relaxation of the crystal, with a search for lower electronic states, in the DFT code (8 atoms): 79 s on 32 vCPUs (AMD EPYC 9755).", "RPBE relaxation of the crystal, with a search for lower electronic states, in the DFT code (8 atoms): 107 s on 32 vCPUs (AMD EPYC).", "r²SCAN Fermi surface, in the DFT code (8 atoms): 13 s on 16 vCPUs (AMD EPYC 9R45).", "PBEsol Fermi surface, in the DFT code (8 atoms): 10 s on 16 vCPUs (AMD EPYC).", "RPBE Fermi surface, in the DFT code (8 atoms): 15 s on 16 vCPUs (Intel Xeon).", "r²SCAN with spin–orbit coupling Fermi surface, in the DFT code (8 atoms): 61 s on 16 vCPUs (Intel Xeon 6975P-C).", "LAK Fermi surface, in the DFT code (8 atoms): 10 s on 16 vCPUs (AMD EPYC 9R45).", "TASK Fermi surface, in the DFT code (8 atoms): 13 s on 16 vCPUs (AMD EPYC).", "HSE06 Fermi surface, in the DFT code (8 atoms): 168 s on 16 vCPUs (Intel Xeon).", "HSE06 Fermi surface after a search for lower electronic states, in the DFT code (8 atoms): 1,185 s on 16 vCPUs (Intel Xeon 6975P-C)."]}